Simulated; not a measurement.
{"formula": "La6O5N", "space_group": "C2/m", "property": "Bader charges", "method": {"name": "r²SCAN, with Bader's analysis of the density", "program": "our DFT code", "known_error": "In our tests on over 100 crystals, our DFT code's and VASP's mean charges of an element differed by 0.01 e in the median, and by about 0.3 e at most, in perchlorates, where our DFT code's match a calculation with all the electrons."}, "notes": ["A Bader charge is not an oxidation state: in a salt it's usually smaller, and in an alloy it also counts how the atoms share the space.", "Our own script averages the atoms' charges, and gives any maximum of the density on a bond between two like atoms of a non-metal or metalloid to those atoms.", "Electrons between the atoms, as in an electride, count as an atom's unless the density has a maximum there."], "structure": {"cell": {"a": 6.332, "b": 10.962, "c": 6.339, "beta": 109.45}, "sites": [["La", "4i", 0.2515, 0, 0.7467], ["La", "8j", 0.248, 0.3349, 0.7483], ["O", "2a", 0, 0, 0], ["O", "4g", 0, 0.3366, 0], ["O", "4h", 0, 0.1673, 0.5], ["N", "2d", 0, 0.5, 0.5]], "relaxed_in": "r²SCAN", "starting_structure": "a guess, made by putting other elements into another crystal's structure, and relaxing or resizing it with learned potentials"}, "values": {"mean_charges_e": {"La": 1.55, "O": -1.48, "N": -1.89}, "mean_basin_volumes_Å3": {"La": 20.8, "O": 13.4, "N": 15.3}}, "ground_state": {"method": "r²SCAN", "program": "our DFT code", "energy_above_hull_meV_per_atom": 1, "magnetic_order": "none"}, "run_times": {"this_property": ["Our DFT code, r²SCAN single point with Bader charges (12 atoms, 8×8×8 k-mesh): 20 s on 16 vCPUs (AMD EPYC)."]}}